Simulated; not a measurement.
{"property": "nucleation of a metal on a surface: a small cluster, flat against heaped", "metal": "Pd", "atoms": 5, "substrate": "bare β-Mo₂N(001)", "series": ["Pd clusters on bare β-Mo₂N(001), by the number of atoms", "Clusters of 5 atoms on bare β-Mo₂N(001), by the metal", "Clusters of 5 Pd atoms, by the substrate"], "slab": "The slab was cut from the bulk crystal, with 4 atomic layers. The lowest 2 are held at the bulk's places. Its cell has 96 atoms. In r²SCAN+rVV10 this slab is slightly lower with weak magnetic moments, which may be an artefact of the functional.", "method": "Plane-wave PAW DFT, with a dipole correction, a 3×3 k-mesh and 0.15 eV of Gaussian smearing, from which the energies are extrapolated to none. PBEsol (cutoff 510 eV) chose the structures. r²SCAN+rVV10 (510 eV) and RPBE (510 eV) relaxed those again wherever they give a value, with no wider search. All are on r²SCAN+rVV10's lattice. In the DFT code each final energy had a search for lower electronic states with collinear spins, which doesn't try every magnetic order. There is no spin–orbit, zero-point or thermal term, and no vibrations were calculated. The free atom is in each method's lowest state, which needn't be the real atom's.", "search": "The learned potentials PET-MAD-S v1.6.0 and PET-OMat-S v1.0.0 (with D3) and a third one relaxed 470 random, grown and altered starts, and any that split or came within 4.3 Å of its periodic image was dropped. PBEsol at 450 eV on a 2×2 k-mesh shifted off Γ began to relax 23 of their low structures, and went on with 5, of which 2 had the full settings. A potential also chose some of the relaxations' steps, but every structure here ends on DFT's own forces (at most 0.06 eV/Å, or 0.08 in the other relaxed methods).", "definitions": "A cluster is heaped if an atom sits on top of others, or stands over 1.2 Å above one and clearly further from the slab, so an upright one counts. Any other is called flat, and can be tilted, puckered or even three-dimensional. Either may be a saddle. One under which a bond of the slab has parted counts apart, as reacted. Reactions, alloying and defects weren't searched for. But for their difference, the energies are of the lower of flat and heaped, and a positive binding is a gain.", "known_errors": "This method missed our own marks against measurements. In r²SCAN+rVV10, dimers' binding on metals had a median error of 47% (0.09 eV; always guessing the measured median gives 34%), too strong in 6 of 14, with the right sign in 10 of 11 changes over 0.1 eV. Lone atoms' binding, nearly all on metals, had a median error of 26% (0.53 eV; always guessing the measured median gives 15%), too strong in 21 of 26, with the right sign in 48 of 62 changes over 0.1 eV. Whether the flat cluster of six is the lower gave the observed wetting in 50 of 59 pairs, and wrongly said 'wets' in 9 and 'does not wet' in 0, while guessing that metals alone are wetted gets 50. No nitride, silica or passivated face was among these. A search of twice the effort from another seed, on 25 random pairs of this sort, ended over 0.1 eV lower for 8 of 129 structures and as much higher for 1 (by at most 1.2 eV, or 11% of that one's binding against free atoms). It found 6 forms that the first hadn't, and missed 3. With a denser mesh (and a metal one layer thicker) or a wider sheet, the binding per atom of 12 clusters of four against free atoms moved by at most 0.09 eV (2%). Heaped less flat moved by at most 0.11 eV (10% of its mean size), but for one case whose new search missed the lowest heap, by 2.0 eV.", "doubts": ["Bulk Pd is magnetic in r²SCAN+rVV10 and RPBE, which the real metal isn't.", "Some of these results are doubtful; see the notes after them."], "energies_eV": {"heaped less flat, for the whole cluster (positive if flat is lower)": {"PBEsol": 2.0, "r²SCAN+rVV10": 2.08, "RPBE": 1.95}, "binding per atom, against lone adatoms": {"PBEsol": 0.04, "r²SCAN+rVV10": 0.08, "RPBE": -0.04}, "binding of the last atom, against a lone adatom": {"PBEsol": 0.44, "r²SCAN+rVV10": 0.52, "RPBE": 0.32}, "energy per atom over the bulk metal": {"PBEsol": -0.06, "r²SCAN+rVV10": -0.03, "RPBE": -0.2}, "binding per atom, against free atoms": {"PBEsol": 4.51, "r²SCAN+rVV10": 4.47, "RPBE": 3.29}, "binding against two clusters, of 3 and 2 atoms": {"PBEsol": 1.68}}, "agreement_on_the_sign": {"heaped less flat, for the whole cluster (positive if flat is lower)": "all 3 methods agree", "binding per atom, against lone adatoms": "too close to tell, as a value is within 0.04 eV of zero"}, "structures_in_PBEsol": {"surface_cell_ang": [[12.01, 0.0], [0.0, 12.01]], "flat": {"shape": "planar", "raised_atoms": 0, "distances_between_neighbours_ang": [2.8, 2.8, 2.8, 2.8], "each_atom's_nearest_in_the_slab_ang": ["N 2.10", "Mo 2.65, Mo 2.68, Mo 2.77, Mo 2.86", "Mo 2.65, Mo 2.68, Mo 2.77, Mo 2.86", "Mo 2.65, Mo 2.68, Mo 2.77, Mo 2.86", "Mo 2.65, Mo 2.68, Mo 2.77, Mo 2.86"], "heights_over_the_clean_slab's_highest_atom_but_H_ang": [1.74, 1.48, 1.48, 1.48, 1.48], "largest_move_of_a_slab_atom_but_H_ang": 0.36, "bader_charge_e": -1.99, "atoms'_Hirshfeld_moments_muB": [0.0, 0.0, 0.0, 0.0, 0.0], "moment_of_the_cell_muB": 0.0, "work_function_eV": 4.3, "binding_within_the_cluster_lifted_off_and_frozen_eV": 5.66, "binding_of_that_frozen_cluster_to_the_slab_eV": 16.87, "distance_to_its_periodic_image_ang": 6.4, "atoms_from_its_middle_ang": ["Pd 0.00 0.00 0.21", "Pd -0.03 2.79 -0.05", "Pd 0.03 -2.79 -0.05", "Pd -2.79 0.03 -0.05", "Pd 2.79 -0.03 -0.05"], "nearest_slab_atoms_ang": ["N 0.00 0.00 -1.89", "Mo -1.61 -1.61 -1.77", "Mo 1.61 1.61 -1.77", "Mo -1.52 1.52 -1.88", "Mo 1.52 -1.52 -1.88", "Mo 4.41 -1.45 -1.80", "Mo -1.45 4.41 -1.80", "Mo -4.41 1.45 -1.80", "Mo 1.45 -4.41 -1.80", "Mo 4.45 1.43 -1.86", "Mo 1.43 4.45 -1.86", "Mo -1.43 -4.45 -1.86", "Mo -4.45 -1.43 -1.86", "N -3.06 3.06 -1.54", "N 3.06 -3.06 -1.54"]}, "heaped": {"shape": "three-dimensional", "raised_atoms": 1, "distances_between_neighbours_ang": [2.53, 2.53, 2.78, 2.78, 2.78, 2.78, 2.81, 2.81], "each_atom's_nearest_in_the_slab_ang": ["N 2.03", "Mo 3.71", "N 2.02", "Mo 2.71, Mo 2.72, Mo 2.72, Mo 2.82", "Mo 2.71, Mo 2.72, Mo 2.72, Mo 2.82"], "heights_over_the_clean_slab's_highest_atom_but_H_ang": [1.72, 3.43, 1.72, 1.51, 1.51], "largest_move_of_a_slab_atom_but_H_ang": 0.3, "bader_charge_e": -1.21, "atoms'_Hirshfeld_moments_muB": [0.0, 0.0, 0.0, 0.0, 0.0], "moment_of_the_cell_muB": 0.0, "work_function_eV": 4.25, "binding_within_the_cluster_lifted_off_and_frozen_eV": 9.58, "binding_of_that_frozen_cluster_to_the_slab_eV": 10.94, "distance_to_its_periodic_image_ang": 9.2, "atoms_from_its_middle_ang": ["Pd -1.32 1.32 -0.26", "Pd 0.00 0.00 1.45", "Pd 1.32 -1.32 -0.26", "Pd 1.45 1.45 -0.47", "Pd -1.45 -1.45 -0.47"], "nearest_slab_atoms_ang": ["N 1.60 -1.60 -2.24", "N -1.58 1.58 -2.25", "Mo -3.01 -0.11 -2.23", "Mo 0.11 3.01 -2.23", "Mo 3.02 0.10 -2.23", "Mo -0.10 -3.02 -2.23", "Mo 0.00 0.00 -2.25", "Mo -2.96 -2.97 -2.30", "Mo 2.97 2.96 -2.30", "Mo -3.01 3.01 -2.38", "Mo 3.03 -3.03 -2.38"]}}, "lone_adatom": {"binding_against_the_free_atom_eV": {"PBEsol": 4.47, "r²SCAN+rVV10": 4.39, "RPBE": 3.34}, "in_PBEsol": {"each_atom's_nearest_in_the_slab_ang": ["Mo 2.69, Mo 2.69, Mo 2.75, Mo 2.75"], "heights_over_the_clean_slab's_highest_atom_but_H_ang": [1.45], "largest_move_of_a_slab_atom_but_H_ang": 0.06, "bader_charge_e": -0.52, "atoms'_Hirshfeld_moments_muB": [0.0], "moment_of_the_cell_muB": 0.0, "work_function_eV": 3.97}}, "free_atom's_unpaired_electrons": {"PBEsol": 0.0, "r²SCAN+rVV10": 0.0, "RPBE": 0.0}, "bulk_metal_cohesive_energy_eV": {"PBEsol": 4.44, "r²SCAN+rVV10": 4.44, "RPBE": 3.09}, "clean_slab_in_PBEsol": {"work_function_eV": 3.91}, "other_runs": "Those of the lone adatom, the clean slab and the other references are in this pair's record of two atoms, and each smaller cluster's in its own.", "notes_on_the_results": {"doubts": ["With 2 Pd a reacted structure lies lower in PBEsol, so the intact ones that the energies use are only metastable.", "The clean slab is magnetic in r²SCAN+rVV10, which may be an artefact, and the energies there include whatever of that magnetism the metal quenches."]}, "run_times": ["relaxations with a learned potential, and not DFT, 5 runs (101 atoms): 1 to 26 s each on one shared H100.", "search for a cluster's structures on the learned potential PET-MAD-S v1.6.0 (101 atoms): 822 s on 8 vCPUs (AMD EPYC).", "search for a cluster's structures on the learned potential PET-OMat-S v1.0.0 (101 atoms): 518 s on 8 vCPUs (AMD EPYC).", "PBEsol points of a first look at a cluster, in the DFT code, 10 runs (101 atoms): 72 to 321 s each on 8 vCPUs (AMD EPYC, AMD EPYC 9755, Intel Xeon).", "PBEsol points of a first look at a cluster (first steps chosen on PET-MAD-S v1.6.0, corrected to them), in the DFT code, 7 runs (101 atoms): 106 to 343 s each on 8 vCPUs (AMD EPYC, AMD EPYC 9755, Intel Xeon).", "PBEsol points of a first look at a cluster (first steps chosen on PET-OMat-S v1.0.0, corrected to them), in the DFT code, 6 runs (101 atoms): 113 to 184 s each on 8 vCPUs (AMD EPYC, Intel Xeon).", "PBEsol points that relax a cluster (first steps chosen on PET-OMat-S v1.0.0, corrected to them), in the DFT code, 3 runs (101 atoms): 268 to 1,060 s each on 8 vCPUs (AMD EPYC, Intel Xeon).", "PBEsol points that relax a cluster (first steps chosen on PET-MAD-S v1.6.0, corrected to them), in the DFT code (101 atoms): 358 s on 8 vCPUs (Intel Xeon).", "PBEsol points that relax a cluster, in the DFT code (101 atoms): 78 s on 8 vCPUs (AMD EPYC).", "PBEsol points that relax a cluster, with the search for lower states (first steps chosen on PET-OMat-S v1.0.0, corrected to them), in the DFT code (101 atoms): 335 s on 32 vCPUs (AMD EPYC).", "PBEsol points that relax a cluster, with the search for lower states (first steps chosen on PET-MAD-S v1.6.0, corrected to them), in the DFT code (101 atoms): 563 s on 32 vCPUs (AMD EPYC).", "r²SCAN+rVV10 points that relax a cluster, with the search for lower states (first steps chosen on PET-OMat-S v1.0.0, corrected to them), in the DFT code (101 atoms): 867 s on 32 vCPUs (AMD EPYC).", "RPBE points that relax a cluster, with the search for lower states (first steps chosen on PET-OMat-S v1.0.0, corrected to them), in the DFT code (101 atoms): 487 s on 32 vCPUs (AMD EPYC).", "PBEsol single points of a cluster lifted off its slab, with the search for lower states, in the DFT code, 2 runs (5 atoms): 44 to 113 s each on 8 vCPUs (AMD EPYC, Intel Xeon).", "r²SCAN+rVV10 points that relax a cluster, with the search for lower states (first steps chosen on PET-MAD-S v1.6.0, corrected to them), in the DFT code (101 atoms): 844 s on 32 vCPUs (AMD EPYC).", "RPBE points that relax a cluster, with the search for lower states (first steps chosen on PET-MAD-S v1.6.0, corrected to them), in the DFT code (101 atoms): 673 s on 32 vCPUs (AMD EPYC)."]}